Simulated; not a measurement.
{"reaction": "TaBr3Cl2 + HCl → TaBr2Cl3 + HBr", "what": "Protolysis in the gas: the Cl of HCl takes the place of Br on Ta, and that leaves with its H.", "about": "One reaction of two uncharged molecules in the gas. The first is a precursor for atomic layer or chemical vapour deposition, a fragment of one or the product of its earlier exchanges, and the other a co-reactant, etchant, by-product or radical that it may meet. Such reactions run where doses overlap, and are only analogues of those on a surface. The reaction was listed by rule, so the same pair may react faster in another way, and its molecules may never have been made. Each is taken as a monomer, though some, such as BH3 and many of Al's, dimerise. Formulas show which atoms are joined, and no multiple bonds.", "method": {"program": "PySCF 2.15.1, in Gaussian basis sets with density fitting. Elements beyond Kr have scalar-relativistic core potentials, and lighter ones no relativity.", "search": "The learned potential OrbMol-v2 searched each molecule's shapes, conformers and spins. It sought the path from random guesses with the bonds half made, and by drawing the free molecules together, and followed each saddle down on both sides. Isomers of one complex are taken to interconvert freely.", "structures": "The lowest few forms of each molecule and the lowest path's saddles were relaxed in ωB97X-D3(BJ), in def2-TZVP with def2-SVP on C and H. So were that path's intermediates, and the reactants' complex and the deepest one where the potential binds them by over 34 kJ/mol, in one whole spin. That functional also gave the harmonic vibrations (by finite differences), the dipoles, the Mayer bond orders and the Hirshfeld charges, whose free atoms are spherical, spin-restricted Hartree–Fock ones.", "energies": "Single points on those structures in def2-TZVPD, with no counterpoise correction. ωB97M-V is the main method, and each molecule has the spin that is lowest in it. Open shells are unrestricted, and so is a singlet saddle, pair's complex or molecule with a partly filled d shell, where ωB97X-D3(BJ) finds that lower. Those states were tested for stability only in that functional, from which the others start. The d⁰ molecules of Cr, Ru and Os were tested too, unless a doubt says otherwise, but are taken as open shells only where all four functionals prefer that by 8 kJ/mol or more, since exact exchange favours it. Other singlet molecules are restricted and untested. r²SCAN has no exact exchange, and usually puts barriers too low. Spin–orbit coupling is left out, but for the levels of free O, OH and halogen atoms, which are from separate first-order PBE0 runs in our DFT code.", "CCSD(T)": "On restricted Hartree–Fock orbitals with a frozen core, in def2-TZVPP, plus MP2's change on going to def2-QZVPP. It isn't extrapolated to a complete basis. Transition metals' outer s and p shells, and the d shells of Ga to Br and In to I, are correlated in these valence bases with no counterpoise correction, which overbinds their saddles and complexes (by up to 26 kJ/mol, or 39%, in a few tests in MP2).", "thermal_terms": "Ideal gases at 1 bar, of rigid rotors with unscaled harmonic vibrations, each in one conformer. The entropy of modes under about 100 cm⁻¹ is damped by Grimme's formula. All the methods share these terms.", "rates": "Transition-state theory from the free reactants over each saddle, with Eckart's tunnelling. That is in series with their meeting, as hard spheres 5 Å across, and with the products' parting, by detailed balance with such a meeting (or for a single product, with its falling apart at kT/h). They're forward rates, in the limit of high pressure, with any complex in a steady state. An error of 10 kJ/mol changes one eightfold at 300 °C. The shared entropies' error can be tenfold too, and isn't in the spread."}, "known_errors": ["Against measurements on small molecules, ωB97M-V missed three of our five marks. Its reaction enthalpies are off by 7 kJ/mol on average (8%) in 27 cases with no transition metal, which passed, and by 20 (24%) in 14 with one, which missed. Its 16 rates of abstraction are off threefold on average, which passed. Its 12 other rates are off twentyfold, and their changes between like cases by 106%, which missed. The worst are its only two of transition metals: Ti(NMe2)4 with NH3 is ten million times too slow, for no known reason, and Fe(CO)4 with H2, which changes spin, 20,000 times too fast. Its 20 activation energies are off by 7 kJ/mol (42%), which missed. In that order CCSD(T), which lacks that Ti case, is off by 6%, 16%, elevenfold, eightfold and 21%. Four more cases have no calculated rate. Nearly all the rates are of silanes and germanes, and none is of Mo, W, Ru, Rh or Ir, nor of an exchange between centres, a silylation, an addition to an oxo or a transfer of O.", "In 47 random cases with a rate, most of them small, a separate search from other random starts gave one over ten times higher in 1 (2%), by 300,000 times, and over ten times lower in 2.", "DFT refines only the potential's lowest saddle for a stage, unless that fails. "], "molecules": {"TaBr3Cl2": {"spin": "singlet", "reacting_bonds": ["Ta–Br 2.41 Å, order 1.22"], "charges_e": ["Ta +0.52"], "dipole_D": 0.01, "symmetry_number": 6}, "HCl": {"spin": "singlet", "reacting_bonds": ["H–Cl 1.28 Å, order 0.99"], "dipole_D": 1.26, "symmetry_number": 1}, "TaBr2Cl3": {"spin": "singlet", "reacting_bonds": ["Ta–Cl 2.31 Å, order 1.16"], "charges_e": ["Ta +0.55"], "dipole_D": 0.17, "symmetry_number": 2}, "HBr": {"spin": "singlet", "reacting_bonds": ["H–Br 1.42 Å, order 0.99"], "dipole_D": 0.95, "symmetry_number": 1}}, "reaction_enthalpy_at_298_K_kJ_mol": {"ωB97M-V": -3.2, "PW6B95-D3(BJ)": -0.3, "PBE0-D3(BJ)": -0.5, "r²SCAN-D4": -3.2, "CCSD(T)": 1.0, "range": "4.2 kJ/mol, of values near zero", "signs": "too near zero to tell"}, "of_which_zero_point_kJ_mol": -0.6, "reaction_entropy_at_298_K_J_mol_K": 11.3, "ωB97M-V_reaction_free_energy_at_1_bar_kJ_mol": {"100 °C": -7.5, "200 °C": -8.8, "300 °C": -10.0, "400 °C": -11.3}, "paths": [{"whole_spin": "singlet", "tries": 192, "path": "The lowest found. A lower one may exist.", "stages": [{"saddle_between": "the reactants' complex and the products' complex, by descents in DFT", "imaginary_mode_cm-1": "543i", "enthalpy_over_the_free_reactants_at_298_K_kJ_mol": {"ωB97M-V": 16.5, "PW6B95-D3(BJ)": 12.4, "PBE0-D3(BJ)": 4.9, "r²SCAN-D4": 1.6, "CCSD(T)": 13.9, "range": "14.9 kJ/mol, 151% of their mean size", "signs": "too near zero to tell"}, "of_which_zero_point_kJ_mol": -3.3, "entropy_at_298_K_J_mol_K": -142.8, "parting": ["Ta–Br 2.73 Å, order 0.58", "H–Cl 1.59 Å, order 0.41"], "forming": ["Ta–Cl 2.54 Å, order 0.64", "H–Br 1.66 Å, order 0.51"], "charge_on_the_first_reactants_atoms_e": 0.0, "structure_Å": "Ta 0.00 0.00 0.00; Br -1.99 0.19 1.85; Br 0.74 -2.07 0.97; Br 1.53 0.33 -1.82; Cl -1.61 -1.01 -1.30; Cl 1.20 1.29 1.48; Cl -1.27 2.14 -0.50; H -1.95 1.45 0.77"}]}], "rates": {"°C": [100, 200, 300, 400], "log10_rate_constant_cm3_per_molecule_and_s": {"ωB97M-V": [-16.1, -15.5, -15.0, -14.6], "PW6B95-D3(BJ)": [-15.5, -15.0, -14.6, -14.3], "PBE0-D3(BJ)": [-14.5, -14.2, -13.9, -13.7], "r²SCAN-D4": [-14.0, -13.8, -13.6, -13.5], "CCSD(T)": [-15.7, -15.2, -14.8, -14.4], "range": [2.1, 1.7, 1.4, 1.1]}, "ωB97M-V_log10_chance_per_collision": [-6.7, -6.1, -5.7, -5.4], "ωB97M-V_limited_at_300_°C_by": "a saddle", "ωB97M-V_tunnelling_factor_at_the_highest_saddle": [1.2, 1.1, 1.1, 1.1]}, "run_times": ["search over shapes, conformers and spins, with the learned potential OrbMol-v2, 4 runs (2 to 6 atoms): 10 to 16 s each on 4 vCPUs (AMD EPYC, Intel Xeon).", "ωB97X-D3(BJ) relaxations and vibrations, and single points in four functionals, in PySCF, 2 runs (6 atoms): 1,187 to 2,041 s each on 8 vCPUs (AMD EPYC, Intel Xeon).", "ωB97X-D3(BJ) relaxations and vibrations, and single points in four functionals, in PySCF, 2 runs (2 atoms): 8 to 10 s each on 4 vCPUs (AMD EPYC).", "search for a reaction's path, with the learned potential OrbMol-v2, 2 runs (8 atoms): 102 to 271 s each on 16 vCPUs (AMD EPYC, Intel Xeon).", "ωB97X-D3(BJ) saddle search and vibrations, and single points in four functionals, in PySCF (8 atoms): 1,535 s on 16 vCPUs (AMD EPYC).", "CCSD(T) in a triple-zeta basis, and MP2 in that and a quadruple-zeta one, in PySCF (8 atoms): 2,800 s on 32 vCPUs (Intel Xeon).", "CCSD(T) in a triple-zeta basis, and MP2 in that and a quadruple-zeta one, in PySCF, 2 runs (6 atoms): 1,974 to 2,230 s each on 16 vCPUs (AMD EPYC).", "CCSD(T) in a triple-zeta basis, and MP2 in that and a quadruple-zeta one, in PySCF, 2 runs (2 atoms): 4 to 6 s each on 4 vCPUs (AMD EPYC)."]}